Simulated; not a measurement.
{"formula": "HfZrPt", "space_group": "Pnma", "property": "Bader charges", "method": {"name": "r²SCAN, with Bader's analysis of the density", "program": "our DFT code", "known_error": "In our tests on over 100 crystals, our DFT code's and VASP's mean charges of an element differed by 0.01 e in the median, and by about 0.3 e at most, in perchlorates, where our DFT code's match a calculation with all the electrons."}, "notes": ["A Bader charge is not an oxidation state: in a salt it's usually smaller, and in an alloy it also counts how the atoms share the space.", "Our own script averages the atoms' charges, and gives any maximum of the density on a bond between two like atoms of a non-metal or metalloid to those atoms.", "Electrons between the atoms, as in an electride, count as an atom's unless the density has a maximum there.", "The values leave out spin–orbit coupling."], "caution": "The crystal's structure or ground state is in some doubt; see the notes after the results.", "values": {"mean_charges_e": {"Hf": 1.49, "Zr": 1.46, "Pt": -2.95}, "mean_basin_volumes_Å3": {"Hf": 15.0, "Zr": 16.0, "Pt": 30.8}}, "structure": {"cell": {"a": 6.734, "b": 4.528, "c": 8.097}, "sites": [["Hf", "4c", 0.1553, 0.25, 0.0821], ["Zr", "4c", 0.0122, 0.25, 0.6779], ["Pt", "4c", 0.2576, 0.25, 0.4086]], "relaxed_in": "r²SCAN", "starting_structure": "a guess, made by putting other elements into another crystal's structure, and relaxing or resizing it with learned potentials"}, "ground_state": {"method": "r²SCAN", "program": "our DFT code", "energy_above_hull_meV_per_atom": 0, "magnetic_order": "none"}, "notes_on_the_results": {"notes": ["The remaining notes are on the crystal's structure and ground state.", "Learned potentials relaxed some other structures of this formula and put them higher, and DFT didn't calculate them, so one may still be lower."]}, "run_times": {"this_property": ["Our DFT code, r²SCAN single point with Bader charges (12 atoms, 360 k-points): 26 s on 16 vCPUs (AMD EPYC)."]}}